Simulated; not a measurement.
{"formula": "Sr3Au8In3", "space_group": "C2/m", "property": "plasma frequency and Fermi velocity", "method": {"name": "r²SCAN", "program": "The DFT code and BoltzTraP2 26.3.1", "known_error": "In our tests on 28 metals, its plasma frequencies missed the measured ones by 13% in the median and were mostly too high, most of all in the magnets Fe and FeSn, at 1.7 and 2.6 times the measured."}, "notes": ["BoltzTraP2 interpolated the bands from 1376 irreducible k-points. The sums over the Fermi surface are at 300 K, without spin–orbit coupling. The plasma frequency is Drude's, unscreened. All electrons are taken to have one mean free path λ, which isn't calculated. Correlations that make electrons heavier are left out."], "structure": {"cell": {"a": 17.148, "b": 4.577, "c": 9.786, "beta": 120.28}, "sites": [["Sr", "2a", 0, 0, 0], ["Sr", "4i", 0.301, 0, 0.3546], ["Au", "4i", 0.112, 0, 0.3737], ["Au", "4i", 0.1319, 0, 0.8235], ["Au", "4i", 0.3567, 0, 0.7505], ["Au", "4i", 0.4881, 0, 0.2963], ["In", "2c", 0, 0, 0.5], ["In", "4i", 0.32, 0, 0.9888]], "relaxed_in": "r²SCAN", "starting_structure": "a guess, made by putting other elements into another crystal's structure, and relaxing or resizing it with learned potentials"}, "values": {"plasma_frequency_eV": 3.98, "rms_fermi_velocity_1e5_m_per_s": 5.87, "resistivity_times_mean_free_path_1e-16_ohm_m2": 20.0, "lowest_plasma_frequency_eV": 3.27, "highest_plasma_frequency_eV": 4.95, "resistivity_times_mean_free_path_along_best_axis_1e-16_ohm_m2": 12.8, "resistivity_times_mean_free_path_along_worst_axis_1e-16_ohm_m2": 29.3}, "ground_state": {"method": "r²SCAN", "program": "dft", "energy_above_hull_meV_per_atom": 2, "magnetic_order": "none"}, "notes_on_the_results": {"notes": ["The plasma frequency is 4.95 eV along b, 3.50 at 6° from c and 3.27 at 6° from the normal to the bc plane, with a root mean square of 3.98. On their own k-mesh, these sums have 0.42 states per eV and atom at the Fermi level.", "The resistivity times λ is 12.8 × 10⁻¹⁶ Ω m² along b, 26.6 at 8° from c and 29.3 at 8° from the normal to the bc plane, with a harmonic mean of 20.0."]}, "run_times": {"this_property": ["r²SCAN single point with band energies, 8 runs (14 atoms, 144 k-points): from 15 s (bands at 69 k-points) to 2.0 min (bands at 688 k-points) on 16 vCPUs, summing to 6.1 min.", "BoltzTraP2, band interpolation and Boltzmann transport, 4 runs (14 atoms, 7 bands): from 5 s (69 irreducible k-points) to 15 s (1,376 irreducible k-points) on 4 vCPUs (AMD EPYC), summing to 33 s.", "Together these used 1.7 vCPU-hours."]}}